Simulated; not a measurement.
{"series": "Ordered monolayers: R = 1H,1H,2H,2H-perfluorohexyl; bare monoclinic WO₃(001); 1.84 molecules per nm²", "what_changes": "the head", "about": "These values are gathered from the members' own records, and the series may have further members that aren't given here. A pair of members is compared in the methods that have both. The methods disagree on it if two put it in opposite orders, each by more than any stated margin, and it's otherwise too close to tell if one is within that margin. Signs are counted likewise. A percentage is null where the mean size is within the margin. Agreement between methods doesn't show that they're right.", "quantities": [{"quantity": "the energy of the equation, per molecule, in eV", "methods_and_checks": ["Plane-wave PAW DFT in VASP 6.6.1, at 0 K with no vibrations. rev-vdW-DF2 relaxed the structures, and r²SCAN+rVV10, optB88-vdW and BEEF-vdW are single points on those. These calculations missed our marks against measured monolayers, as their changes of work function are off by 69 to 87%, mostly too negative, and their energies are unchecked. A second, harder search of 55 random layers found a packing over 0.1 eV lower for 3 of them, by up to 0.3 eV (16%). It moved their changes of work function, which depend strongly on the packing, by about 0.14 eV (12%) on average, and by up to 1.6 eV."], "members": [{"member": "R–COOH → RCOO* + H*", "note": "Protons moved as it relaxed. In each cell the molecules have given none to the face, where by the equation they give 1. The values are of the relaxed structure.", "rev-vdW-DF2": -1.67, "r²SCAN+rVV10": -1.88, "optB88-vdW": -2.04, "BEEF-vdW": -1.29}, {"member": "R–PO(OH)₂ → RPO₃H* + H*", "note": "Protons moved as it relaxed. In each cell the molecules have given none to the face, where by the equation they give 1. The values are of the relaxed structure.", "rev-vdW-DF2": -2.47, "r²SCAN+rVV10": -2.71, "optB88-vdW": -2.87, "BEEF-vdW": -1.95}, {"member": "R–SH → RS* + H*", "note": "Protons moved as it relaxed. In each cell the molecules have given none to the face, where by the equation they give 1. The values are of the relaxed structure.", "rev-vdW-DF2": -1.31, "r²SCAN+rVV10": -1.45, "optB88-vdW": -1.65, "BEEF-vdW": -0.99}], "agreement": {"margin": 0.1, "all methods": {"on_each_member's_sign": {"agree": 3, "disagree": 0}, "on_each_pair's_order": {"agree": 3, "disagree": 0}}, "r²SCAN+rVV10 against rev-vdW-DF2": {"on_each_member's_sign": {"agree": 3, "disagree": 0}, "on_each_pair's_order": {"agree": 3, "disagree": 0}, "mean_difference": -0.197, "mean_absolute_difference_as_percent_of_the_mean_size": 10.8, "mean_absolute_difference_in_changes_between_members_as_percent_of_their_mean_size": 8.6}, "optB88-vdW against rev-vdW-DF2": {"on_each_member's_sign": {"agree": 3, "disagree": 0}, "on_each_pair's_order": {"agree": 3, "disagree": 0}, "mean_difference": -0.37, "mean_absolute_difference_as_percent_of_the_mean_size": 20.4, "mean_absolute_difference_in_changes_between_members_as_percent_of_their_mean_size": 5.2}, "BEEF-vdW against rev-vdW-DF2": {"on_each_member's_sign": {"agree": 3, "disagree": 0}, "on_each_pair's_order": {"agree": 3, "disagree": 0}, "mean_difference": 0.407, "mean_absolute_difference_as_percent_of_the_mean_size": 22.4, "mean_absolute_difference_in_changes_between_members_as_percent_of_their_mean_size": 17.2}}}, {"quantity": "the change of work function, in eV", "methods_and_checks": ["Plane-wave PAW DFT in VASP 6.6.1, at 0 K with no vibrations. rev-vdW-DF2 relaxed the structures, and r²SCAN+rVV10, optB88-vdW and BEEF-vdW are single points on those. These calculations missed our marks against measured monolayers, as their changes of work function are off by 69 to 87%, mostly too negative, and their energies are unchecked. A second, harder search of 55 random layers found a packing over 0.1 eV lower for 3 of them, by up to 0.3 eV (16%). It moved their changes of work function, which depend strongly on the packing, by about 0.14 eV (12%) on average, and by up to 1.6 eV."], "members": [{"member": "R–COOH → RCOO* + H*", "note": "Protons moved as it relaxed. In each cell the molecules have given none to the face, where by the equation they give 1. The values are of the relaxed structure.", "rev-vdW-DF2": -1.06, "r²SCAN+rVV10": -1.07, "optB88-vdW": -1.07, "BEEF-vdW": -1.06}, {"member": "R–PO(OH)₂ → RPO₃H* + H*", "note": "Protons moved as it relaxed. In each cell the molecules have given none to the face, where by the equation they give 1. The values are of the relaxed structure.", "rev-vdW-DF2": -0.48, "r²SCAN+rVV10": -0.49, "optB88-vdW": -0.48, "BEEF-vdW": -0.49}, {"member": "R–SH → RS* + H*", "note": "Protons moved as it relaxed. In each cell the molecules have given none to the face, where by the equation they give 1. The values are of the relaxed structure.", "rev-vdW-DF2": -0.46, "r²SCAN+rVV10": -0.47, "optB88-vdW": -0.46, "BEEF-vdW": -0.44}], "agreement": {"margin": 0.3, "all methods": {"on_each_member's_sign": {"agree": 3, "disagree": 0}, "on_each_pair's_order": {"agree": 2, "disagree": 0, "too_close_to_tell": 1}}, "r²SCAN+rVV10 against rev-vdW-DF2": {"on_each_member's_sign": {"agree": 3, "disagree": 0}, "on_each_pair's_order": {"agree": 2, "disagree": 0, "too_close_to_tell": 1}, "mean_difference": -0.01, "mean_absolute_difference_as_percent_of_the_mean_size": 1.5, "mean_absolute_difference_in_changes_between_members_as_percent_of_their_mean_size": 0.0}, "optB88-vdW against rev-vdW-DF2": {"on_each_member's_sign": {"agree": 3, "disagree": 0}, "on_each_pair's_order": {"agree": 2, "disagree": 0, "too_close_to_tell": 1}, "mean_difference": -0.00333, "mean_absolute_difference_as_percent_of_the_mean_size": 0.5, "mean_absolute_difference_in_changes_between_members_as_percent_of_their_mean_size": 1.7}, "BEEF-vdW against rev-vdW-DF2": {"on_each_member's_sign": {"agree": 3, "disagree": 0}, "on_each_pair's_order": {"agree": 2, "disagree": 0, "too_close_to_tell": 1}, "mean_difference": 0.00333, "mean_absolute_difference_as_percent_of_the_mean_size": 1.5, "mean_absolute_difference_in_changes_between_members_as_percent_of_their_mean_size": 5.0}}}]}